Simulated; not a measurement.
{"formula": "FrTlAs", "space_group": "P-1", "property": "relaxed structure and formation energy", "method": {"name": "r²SCAN+rVV10", "program": "dft", "known_error": "On compounds with a large volume per atom in our tests, it missed measured formation enthalpies by 0.06 eV per atom and volumes by 1.7% on average."}, "notes": ["The values with spin–orbit coupling rest on a further run, with no atom moved. All the others leave it out.", "The hull is built from a list of measured and predicted phases of these elements, in the same method. Most of those were relaxed by a learned potential and then loosely by DFT, which in a few left the potential's cell as it was.", "Our list of phases has no other structure of this formula, so none was compared.", "Nearly all the compounds of Fr from which the hull is built are copies of like elements' compounds, so a missing competing phase is likelier than usual.", "Francium has no stable isotope, so this crystal is radioactive."], "caution": "Some of these results are doubtful; see the notes after them.", "structure": {"cell": {"a": 4.6, "b": 7.774, "c": 7.828, "alpha": 60.65, "beta": 74.94, "gamma": 73.56}, "sites": [["Fr", "2i", 0.1796, 0.3227, 0.3098], ["Tl", "2i", 0.4846, 0.7877, 0.2244], ["As", "2i", 0.139, 0.9108, 0.9007]], "relaxed_in": "r²SCAN+rVV10", "before_relaxation": {"source": "a guess, made by putting other elements into another crystal's structure, with its cell estimated from like compounds, by learned potentials and a fit to DFT's volumes", "space_group": "P-1", "cell": {"a": 4.654, "b": 7.873, "c": 7.898, "alpha": 60.17, "beta": 74.62, "gamma": 74.2}, "sites": [["Fr", "2i", 0.1823, 0.3143, 0.3104], ["Tl", "2i", 0.493, 0.778, 0.2224], ["As", "2i", 0.1332, 0.9107, 0.8986]]}}, "values": {"formation_energy_eV_per_atom": -0.372, "energy_above_hull_meV_per_atom": 0, "band_gap_eV": 0.0, "states_at_fermi_level_per_eV_per_atom": 0.02, "unenhanced_sommerfeld_coefficient_mJ_per_K2_per_mol_of_atoms": 0.05, "density_g_per_cm3": 7.2, "volume_Å3_per_atom": 38.6, "magnetic_order": "none", "formation_energy_with_spin_orbit_eV_per_atom": -0.37, "band_gap_with_spin_orbit_eV": 0.0, "states_at_fermi_level_with_spin_orbit_per_eV_per_atom": 0.018, "dimensions_of_bonding": 3, "is_polar": false, "nearest_neighbours_Å": {"As–As": 2.46, "Tl–As": 2.94, "Fr–As": 3.59}, "neighbours": {"Fr": "4 As at 3.59 to 4.13 Å and 4 Tl (2 at 3.94, 1 at 3.99 and 1 at 4.00 Å)", "Tl": "4 As at 2.94 to 3.42 Å and 1 Tl at 3.45 Å [TlAs₄, all to one side, with angles of 45 to 117°]", "As": "1 As at 2.46 Å, 4 Tl at 2.94 to 3.42 Å and 4 Fr at 3.59 to 4.13 Å"}, "lowest_mixture_of_other_formulas": [{"formula": "FrAs", "space_group": "P2_1/c", "share_of_atoms": 0.667, "formation_energy_eV_per_atom": -0.553, "structure_is_by_analogy": true}, {"formula": "Tl", "share_of_atoms": 0.333}], "energy_above_that_mixture_meV_per_atom": -3}, "notes_on_the_results": {"notes": ["DFT reaches this structure both by itself and after a learned potential has taken the relaxation's first steps. No distortion of lower symmetry was looked for, except any that an order of spins or orbitals brings, so the crystal may be unstable against one.", "The states at the Fermi level are averaged over about 0.1 eV. Its bands overlap so little that this average may be what gives it most of them, so they and the Sommerfeld coefficient are only rough.", "Through its 4 As, Tl shares a face with 1 Tl, and edges with 4 Tl. That count leaves out Fr.", "The formation energy is relative to bcc Fr (a calculated form, as the solid has never been made), hcp Tl and grey As.", "The relaxed crystal is itself among the listed phases, one built by analogy with a form of CsTlAs.", "No moments survive from a start with parallel spins.", "Any gap is under 0.05 eV, as the valence and conduction bands touch or nearly do. They are at most 0.02 eV apart.", "With spin–orbit coupling any gap is at most 0.04 eV.", "Its bands, in r²SCAN+rVV10, touch or overlap only slightly, and that functional can close a real gap."]}, "run_times": {"relaxation_and_ground_state": ["The learned potential PET-MAD, first guess at the structure, which DFT may not use (6 atoms): 11 s on 4 vCPUs (AMD EPYC).", "r²SCAN+rVV10 single point, 4 runs (6 atoms): from 20 s (72 k-points, light settings) to 81 s (45 k-points, spin-polarised) on 4 vCPUs (Intel Xeon), summing to 3.5 min.", "r²SCAN+rVV10 relaxation, 5 runs (6 atoms): from 36 s (45 k-points, 4 steps) to 4.3 min (160 k-points, 15 steps) on 16 vCPUs (Intel Xeon), summing to 11 min.", "r²SCAN+rVV10 single point with band energies, 3 runs (6 atoms, 96 k-points): from 15 s (bands at 45 k-points) to 30 s (bands at 315 k-points) on 16 vCPUs (Intel Xeon), summing to 65 s.", "r²SCAN+rVV10 single point with density of states (6 atoms, 96 k-points, 768-point k-mesh for the density of states): 34 s on 16 vCPUs (Intel Xeon).", "r²SCAN+rVV10+SOC single point with density of states (6 atoms, 96 k-points, 768-point k-mesh for the density of states): 6.0 min on 16 vCPUs (Intel Xeon).", "r²SCAN+rVV10+SOC single point with band energies (6 atoms, 96 k-points, bands at 13 k-points): 71 s on 16 vCPUs (Intel Xeon).", "Together these used 5.4 vCPU-hours."]}}